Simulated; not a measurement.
{"formula": "Ba4TiRu3O12", "space_group": "R-3m", "property": "a calculation that gave no result", "of": {"calculation": "the electrons' response", "settings": {"functional": "hse06"}}, "method": {"name": "the electrons' response in HSE06, for the crystal as relaxed in r²SCAN", "program": "dft"}, "notes": ["The remaining notes are on the crystal's structure and ground state.", "r²SCAN can choose the wrong magnetic order, or give one to a crystal that really has none."], "caution": "The crystal's structure or ground state is in some doubt; see the notes after the results.", "structure": {"cell": {"a": 5.729, "c": 28.514}, "sites": [["Ba", "6c", 0, 0, 0.1262], ["Ba", "6c", 0, 0, 0.289], ["Ti", "3a", 0, 0, 0], ["Ru", "3b", 0, 0, 0.5], ["Ru", "6c", 0, 0, 0.4109], ["O", "18h", 0.1556, 0.8444, 0.4547], ["O", "18h", 0.1645, 0.8355, 0.0391]], "relaxed_in": "r²SCAN", "starting_structure": "a guess, made by putting other elements into another crystal's structure, and relaxing or resizing it with learned potentials"}, "ground_state": {"method": "r²SCAN", "program": "dft", "energy_above_hull_meV_per_atom": 3, "magnetic_order": "antiferromagnetic"}, "notes_on_the_results": {"notes": ["The electrons, or their response, did not reach self-consistency.", "The remaining notes are on the crystal's structure and ground state.", "Without a U, the gap in r²SCAN of a compound with moments on an open d shell can be several times too narrow.", "The ground state leaves out spin–orbit coupling, which is strong on Ru, and can change or remove the moments, and with them the order and any gap."]}, "run_times": {"this_calculation": ["HSE06 single point (20 atoms, 32 k-points, spin-polarised): 40 s on 16 vCPUs (AMD EPYC).", "HSE06 DFPT permittivity and Born charges with their ground state, stopped by an error, 2 runs (20 atoms, 32 k-points, spin-polarised): 2.5 to 3.5 min each on 32 vCPUs (AMD EPYC).", "Together these used 3.4 vCPU-hours."]}}